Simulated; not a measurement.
{"material": "Fm-3m VN(100) on F-43m CdSe(100)", "family": "metals on semiconductors and insulators", "design": {"substrate": "CdSe F-43m", "film": "VN", "fit": 1}, "method": "One abrupt interface between two stoichiometric slabs in vacuum, at 0 K, with the film strained to the substrate. Each crystal was relaxed beforehand in r²SCAN+rVV10 in VASP. The learned potential PET-MAD ranked its faces and endings, and with D3 chose the arrangement, and but for a ferromagnet set the film's thinning and inner displacements and each slab's far face, which DFT holds as they are. r²SCAN+rVV10 in our DFT code (PAW, 480 eV, dipole correction) relaxed up to 6 Å on each side of the interface, and the same atoms of each slab alone, for up to three pairs of endings. The values are those of the pair with the highest work of separation less what its two cuts cost in the potential. Band edges are those of the unstrained bulk crystals in HSE06, plus any spin–orbit shift from r²SCAN in VASP, lined up by the atoms' potentials in each slab's middle, and followed to the interface along any field there.", "check_against_measurements": {"summary": "The barriers were compared with published measurements on 249 pairs, whatever face was measured and with a pair's two barriers related by its measured gap, and were 0.45 eV off for electrons and 0.53 for holes (root mean square), with the largest misses on wide gaps. Their differences between two substrates under one metal beat predicting none, though for electrons only narrowly without the gaps of over 5 eV, but those between two metals on one substrate didn't: they were 0.44 eV off against 0.38, though 70% of those measured at 0.2 eV or more had the right sign. The works were compared with those of 62 pairs, mostly from liquid drops on ceramics or glass and then raised by 28% (the median by which the solid metals' calculated surface energies exceed their liquids' measured surface tensions), and were 0.76 J/m² too high on average, most of all on nitrides, SiC and diamond, and their differences were worse than predicting none (1.04 against 0.54 J/m²). The dipole is unchecked. Where two metals' barriers were calculated to differ by 0.65 eV or more, the measured difference was typically a third of that, so a ranking of metals is the calculation's, and may not hold in real contacts. The 25 electron barriers that were calculated at 0.6 eV or less, with 1.5 eV or more for holes, were 0.5 eV too low on average. About a fifth of the library was added after this comparison: most of its magnets, ordered alloys and semimetals, every crystal of over 24 atoms, and those with Pr, Nd or a noble gas. Eleven electron barriers with those metals, seven of them Cr's, were then 0.77 eV off, or 0.43 without Cr on BN, which was 2.2 eV too low. Three more were stopped unfinished.", "properties": {"electron barrier": {"bar": "missed, with an error in a change of substrate of 0.63 eV, against a bar of 0.40 and 1.31 for predicting no change", "least_change_taken_as_resolved": "0.65 eV"}, "hole barrier": {"bar": "missed, with an error in a change of substrate of 0.80 eV, against a bar of 0.40 and 1.71 for predicting no change", "least_change_taken_as_resolved": "0.8 eV"}}, "failed": {"a barrier's change between two metals on one substrate": "an error of 0.44 eV, against a bar of 0.40 and 0.38 for predicting no change", "work of separation": "an error in a change of 1.04 J/m², against a bar of 0.45 and 0.54 for predicting no change"}}, "known_limit": "Against measurements of liquid metals on crystals with a gap, this method's works of separation did worse than predicting no change. They are those of ideal, clean faces, and can be many times the measured ones, above all on diamond, SiC and nitrides. Where a line on other endings gives only their values, their warnings weren't printed. Such an ending may have a field, charge in its bands, next to no gap or rearranged atoms, as about half of those in a test of junctions did. Our DFT code often warns that a k-mesh, which is shifted off Γ, lacks the crystal's symmetry. For 107 bulk crystals with that warning, the HSE06 gaps were within 0.1 eV of VASP's. Its effect on the slabs is untested.", "warnings": ["CdSe's bare levels, and so the dipole, are those of its partly filled plane, and may be far from a real surface's.", "Nothing tests whether the two crystals would react, or whether this interface could be grown. Other faces, endings or oxygen contents can give very different values."], "caution": "Some of these results are doubtful; see the notes after them.", "substrate": {"formula": "CdSe", "space_group": "F-43m", "lattice_lengths_A": [6.111, 6.111, 6.111], "face": "(100)", "cells_in_the_ending": 2, "outer_planes_before_relaxing": "Cd, Se₂ at 1.5 Å", "hse06_gap_eV": 1.39, "spin_orbit_coupling_included": true, "bare_ionisation_energy_eV": 5.83, "bare_electron_affinity_eV": 4.44}, "film": {"formula": "VN", "space_group": "Fm-3m", "lattice_lengths_A": [4.099, 4.099, 4.099], "face": "(100)", "cells_in_the_ending": 1, "outer_planes_before_relaxing": "VN, VN at 2.0 Å", "bare_work_function_eV": 3.77}, "fit": "9 cells of VN(100) on 4 of CdSe(100), with [01-1] along [01-1], in 74.7 Å² and 172 atoms; the film is strained by −0.6% and −0.6% in the plane and +0.6% along its normal", "values": {"electron_barrier_eV": -0.1, "hole_barrier_eV": 1.49, "work_of_separation_J_per_m2": 0.53, "shortest_distance_across_A": 2.38, "interface_dipole_eV": -0.57}, "standard_errors": {"electron_barrier_eV": 0.2, "hole_barrier_eV": 0.2}, "definitions": {"electron_barrier_eV": "The substrate's conduction edge less the Fermi level.", "hole_barrier_eV": "The Fermi level less the substrate's valence edge.", "work_of_separation_J_per_m2": "The energy to part the interface into two relaxed slabs, with the film still strained.", "shortest_distance_across_A": "The shortest distance between an atom of the substrate and one of the film.", "interface_dipole_eV": "How far joining raises the film's levels against the substrate's, from where a common vacuum level puts them.", "standard_errors": "Rough allowances for tied endings, a field in a slab or charge in r²SCAN's bands. They aren't statistical, and leave out the method's own error."}, "search": ["the learned potential PET-MAD, with D3's dispersion, relaxed 32 placings of 2 pairs of endings, and has a work of separation of 0.73 J/m² for this one", "CdSe(100) is made neutral by a partly filled outer plane, and ends, before relaxing and in 2 cells of its face, in Cd, Se₂ at 1.5 Å", "VN ends, before relaxing and in one cell of its face, in VN, VN at 2.0 Å"], "other_endings": ["in the same DFT with CdSe ending in Se, Cd₂ at 1.5 Å, which ranks 0.27 J/m² behind: electron barrier 0.29 eV, hole barrier 1.10 eV, dipole −2.22 eV and work of separation 0.55 J/m²"], "bonding": "shortest distance across 2.38 Å (N–Cd, the film's atom first); contacts within 1.17 times their covalent radii and 0.7 Å of both atoms' shortest: N–Cd 1.3 per nm² at 2.38 Å, V–Cd 1.3 per nm² at 2.93 Å, V–Se 2.7 per nm² at 3.10–3.13 Å", "structure": {"cell_A": [[0.0, 8.642, 0.0], [-8.642, 0.0, 0.0], [0.0, 0.0, 48.0]], "symbols": "Cd Se Se Cd Cd Se Se Cd Cd Se Se Cd Cd Se Se Cd Cd Se Se Cd Cd Se Se Cd Cd Se Se Cd Cd Se Se Cd Cd Se Se Cd Cd Se Se Cd Cd Se Se Cd Cd Se Se Cd Cd Se Se Cd Cd Se Se Cd Cd Se Se Cd Cd Se Se Cd V N V N V N V N V N V N V N V N V N V N V N V N V N V N V N V N V N V N V N V N V N V N V N V N V N V N V N V N V N V N V N V N V N V N V N V N V N V N V N V N V N V N V N V N V N V N V N V N V N V N V N V N V N V N", "substrate_atoms": 64, "positions_from_the_learned_potential_A": [[-0.01, 8.64, 6.5], [-6.77, 4.32, 6.62], [-1.88, 4.32, 6.62], [-2.16, 6.48, 8.18], [-2.17, 2.16, 8.18], [-0.0, 2.15, 9.73], [-0.01, 6.5, 9.73], [-4.32, 4.32, 11.25], [-8.64, 4.32, 11.25], [-6.48, 4.32, 12.77], [-2.16, 4.32, 12.77], [-6.48, 2.16, 14.3], [-2.16, 2.16, 14.3], [-0.0, 2.16, 15.83], [0.0, 6.48, 15.83], [-0.0, 0.0, 17.36], [0.0, 4.32, 17.36], [-6.48, 4.32, 18.88], [-2.16, 4.32, 18.88], [-2.16, 6.48, 20.41], [-2.16, 2.16, 20.41], [0.0, 2.16, 21.94], [0.0, 6.48, 21.94], [-0.0, 0.0, 23.47], [0.0, 4.32, 23.47], [-6.51, 4.31, 25.04], [-2.13, 4.32, 25.04], [-6.45, 2.11, 26.52], [-6.45, 6.52, 26.49], [-0.0, 1.84, 28.11], [-8.63, 6.8, 28.09], [-8.63, 4.32, 28.2], [-4.33, 4.31, 6.5], [-2.45, 8.64, 6.62], [-6.21, 8.64, 6.62], [-6.49, 2.16, 8.18], [-6.49, 6.48, 8.18], [-4.33, 6.47, 9.73], [-4.33, 2.17, 9.73], [-8.64, 8.64, 11.25], [-4.32, 8.64, 11.25], [-2.16, 0.0, 12.77], [-6.48, 8.64, 12.77], [-2.16, 6.48, 14.3], [-6.48, 6.48, 14.3], [-4.32, 6.48, 15.83], [-4.32, 2.16, 15.83], [-4.32, 4.32, 17.36], [-4.32, 0.0, 17.36], [-2.16, 0.0, 18.88], [-6.48, 0.0, 18.88], [-6.48, 2.16, 20.41], [-6.48, 6.48, 20.41], [-4.32, 6.48, 21.94], [-4.32, 2.16, 21.94], [-4.32, 4.32, 23.47], [-4.32, 0.0, 23.47], [-2.17, 8.64, 24.98], [-6.48, 8.64, 24.97], [-2.18, 6.52, 26.51], [-2.19, 2.11, 26.51], [-4.32, 6.24, 28.03], [-4.32, 2.4, 28.06], [-4.32, 8.63, 28.73], [-4.3, 5.68, 41.24], [-5.73, 7.12, 41.5], [-5.74, 4.23, 39.44], [-4.29, 5.68, 39.32], [-4.3, 5.68, 37.28], [-5.74, 4.24, 37.28], [-5.75, 4.46, 35.35], [-4.21, 5.72, 35.23], [-4.17, 5.71, 33.13], [-5.73, 4.34, 33.25], [-5.77, 4.28, 31.33], [-4.31, 5.71, 31.14], [-4.3, 8.56, 41.24], [-5.73, 1.36, 41.5], [-5.74, 7.12, 39.44], [-4.29, 8.56, 39.32], [-4.3, 8.56, 37.28], [-5.74, 7.12, 37.28], [-5.75, 7.02, 35.35], [-4.4, 8.6, 35.22], [-4.41, 8.63, 33.06], [-5.71, 7.11, 33.22], [-5.84, 7.12, 31.27], [-4.32, 8.61, 31.1], [-4.3, 2.8, 41.24], [-5.73, 4.24, 41.5], [-5.74, 1.35, 39.44], [-4.29, 2.8, 39.32], [-4.3, 2.8, 37.28], [-5.74, 1.36, 37.28], [-5.93, 1.41, 35.36], [-4.32, 2.83, 35.27], [-4.41, 2.79, 33.16], [-5.81, 1.37, 33.25], [-5.8, 1.52, 31.28], [-4.31, 2.87, 31.18], [-1.42, 5.68, 41.24], [-2.85, 7.12, 41.5], [-2.85, 4.23, 39.44], [-1.41, 5.68, 39.32], [-1.42, 5.68, 37.28], [-2.86, 4.24, 37.28], [-2.71, 4.25, 35.34], [-1.46, 5.77, 35.19], [-1.53, 5.72, 33.07], [-2.86, 4.19, 33.24], [-2.85, 4.32, 31.32], [-1.41, 5.71, 31.02], [-1.42, 8.56, 41.24], [-2.85, 1.36, 41.5], [-2.85, 7.12, 39.44], [-1.41, 8.56, 39.32], [-1.42, 8.56, 37.28], [-2.86, 7.12, 37.28], [-2.86, 7.31, 35.35], [-1.38, 0.01, 35.18], [-1.41, 0.05, 33.0], [-2.87, 7.24, 33.21], [-2.82, 7.05, 31.27], [-1.45, 8.59, 30.99], [-1.42, 2.8, 41.24], [-2.85, 4.24, 41.5], [-2.85, 1.35, 39.44], [-1.41, 2.8, 39.32], [-1.42, 2.8, 37.28], [-2.86, 1.36, 37.28], [-2.91, 1.26, 35.35], [-1.42, 2.75, 35.2], [-1.42, 2.7, 33.07], [-2.92, 1.38, 33.22], [-2.79, 1.45, 31.27], [-1.44, 2.88, 31.03], [-7.18, 5.68, 41.24], [-8.61, 7.12, 41.5], [-8.62, 4.23, 39.44], [-7.17, 5.68, 39.32], [-7.18, 5.68, 37.28], [-8.62, 4.24, 37.28], [-0.12, 4.28, 35.34], [-7.27, 5.72, 35.2], [-7.23, 5.79, 33.06], [-0.01, 4.27, 33.2], [-0.01, 4.3, 31.31], [-7.19, 5.7, 31.02], [-7.18, 8.56, 41.24], [-8.61, 1.36, 41.5], [-8.62, 7.12, 39.44], [-7.17, 8.56, 39.32], [-7.18, 8.56, 37.28], [-8.62, 7.12, 37.28], [-0.07, 7.2, 35.33], [-7.19, 8.53, 35.19], [-7.17, 8.5, 33.01], [-0.04, 7.17, 33.15], [-8.56, 7.18, 31.14], [-7.18, 8.63, 31.0], [-7.18, 2.8, 41.24], [-8.61, 4.24, 41.5], [-8.62, 1.35, 39.44], [-7.17, 2.8, 39.32], [-7.18, 2.8, 37.28], [-8.62, 1.36, 37.28], [-8.5, 1.42, 35.34], [-7.19, 2.93, 35.22], [-7.12, 2.87, 33.1], [-8.56, 1.39, 33.17], [-0.08, 1.41, 31.15], [-7.21, 2.88, 31.07]], "relaxed_positions_A": [[-0.01, 8.64, 6.5], [-6.77, 4.32, 6.62], [-1.88, 4.32, 6.62], [-2.16, 6.48, 8.18], [-2.17, 2.16, 8.18], [-0.0, 2.15, 9.73], [-0.01, 6.5, 9.73], [-4.32, 4.32, 11.25], [-8.64, 4.32, 11.25], [-6.48, 4.32, 12.77], [-2.16, 4.32, 12.77], [-6.48, 2.16, 14.3], [-2.16, 2.16, 14.3], [0.0, 2.16, 15.83], [0.0, 6.48, 15.83], [0.0, 0.0, 17.36], [0.0, 4.32, 17.36], [-6.48, 4.32, 18.88], [-2.16, 4.32, 18.88], [-2.16, 6.48, 20.41], [-2.16, 2.16, 20.41], [0.0, 2.16, 21.94], [0.0, 6.48, 21.94], [0.0, 0.0, 23.47], [0.0, 4.32, 23.47], [-6.51, 4.32, 25.02], [-2.13, 4.32, 25.01], [-6.47, 2.13, 26.54], [-6.47, 6.52, 26.52], [0.0, 1.83, 28.12], [-8.65, 6.83, 28.1], [-8.63, 4.33, 28.4], [-4.33, 4.31, 6.5], [-2.45, 8.64, 6.62], [-6.21, 8.64, 6.62], [-6.49, 2.16, 8.18], [-6.49, 6.48, 8.18], [-4.33, 6.47, 9.73], [-4.33, 2.17, 9.73], [-8.64, 8.64, 11.25], [-4.32, 8.64, 11.25], [-2.16, 0.0, 12.77], [-6.48, 8.64, 12.77], [-2.16, 6.48, 14.3], [-6.48, 6.48, 14.3], [-4.32, 6.48, 15.83], [-4.32, 2.16, 15.83], [-4.32, 4.32, 17.36], [-4.32, 0.0, 17.36], [-2.16, 0.0, 18.88], [-6.48, 0.0, 18.88], [-6.48, 2.16, 20.41], [-6.48, 6.48, 20.41], [-4.32, 6.48, 21.94], [-4.32, 2.16, 21.94], [-4.32, 4.32, 23.47], [-4.32, 0.0, 23.47], [-2.16, 8.65, 24.96], [-6.48, 8.65, 24.97], [-2.16, 6.52, 26.52], [-2.15, 2.13, 26.53], [-4.31, 6.22, 28.03], [-4.3, 2.43, 28.04], [-4.31, 8.64, 28.72], [-4.39, 5.72, 41.27], [-5.83, 7.17, 41.53], [-5.83, 4.28, 39.47], [-4.39, 5.72, 39.35], [-4.39, 5.72, 37.31], [-5.83, 4.28, 37.31], [-5.83, 4.46, 35.33], [-4.28, 5.73, 35.28], [-4.38, 5.72, 33.23], [-5.83, 4.28, 33.27], [-5.75, 4.31, 31.35], [-4.38, 5.74, 31.16], [-4.39, 8.6, 41.27], [-5.83, 1.4, 41.53], [-5.83, 7.16, 39.47], [-4.39, 8.6, 39.35], [-4.39, 8.6, 37.31], [-5.83, 7.16, 37.31], [-5.85, 6.97, 35.36], [-4.49, 8.59, 35.27], [-4.37, 8.61, 33.18], [-5.83, 7.16, 33.23], [-5.91, 7.12, 31.29], [-4.39, 8.61, 31.1], [-4.39, 2.84, 41.27], [-5.83, 4.29, 41.53], [-5.83, 1.4, 39.47], [-4.39, 2.84, 39.35], [-4.39, 2.84, 37.31], [-5.83, 1.4, 37.31], [-5.98, 1.4, 35.33], [-4.39, 2.84, 35.32], [-4.4, 2.83, 33.27], [-5.84, 1.39, 33.24], [-5.91, 1.46, 31.32], [-4.39, 2.83, 31.2], [-1.51, 5.72, 41.27], [-2.94, 7.17, 41.53], [-2.95, 4.28, 39.47], [-1.5, 5.72, 39.35], [-1.51, 5.72, 37.31], [-2.95, 4.28, 37.31], [-2.78, 4.27, 35.32], [-1.53, 5.81, 35.24], [-1.51, 5.74, 33.13], [-2.94, 4.27, 33.26], [-2.98, 4.27, 31.35], [-1.49, 5.7, 31.05], [-1.51, 8.6, 41.27], [-2.94, 1.4, 41.53], [-2.95, 7.16, 39.47], [-1.5, 8.6, 39.35], [-1.51, 8.6, 37.31], [-2.95, 7.16, 37.31], [-2.93, 7.35, 35.36], [-1.42, -0.0, 35.22], [-1.48, -0.02, 33.05], [-2.93, 7.18, 33.23], [-2.9, 7.07, 31.29], [-1.55, 8.59, 30.97], [-1.51, 2.84, 41.27], [-2.94, 4.29, 41.53], [-2.95, 1.4, 39.47], [-1.5, 2.84, 39.35], [-1.51, 2.84, 37.31], [-2.95, 1.4, 37.31], [-2.95, 1.23, 35.35], [-1.5, 2.74, 35.27], [-1.5, 2.82, 33.17], [-2.94, 1.4, 33.25], [-2.89, 1.46, 31.31], [-1.5, 2.85, 31.08], [-7.27, 5.72, 41.27], [-8.71, 7.17, 41.53], [-8.71, 4.28, 39.47], [-7.27, 5.72, 39.35], [-7.27, 5.72, 37.31], [-8.71, 4.28, 37.31], [-0.25, 4.29, 35.36], [-7.37, 5.69, 35.24], [-7.28, 5.72, 33.11], [-0.08, 4.28, 33.24], [-0.09, 4.27, 31.32], [-7.28, 5.69, 31.05], [-7.27, 8.6, 41.27], [-8.71, 1.4, 41.53], [-8.71, 7.16, 39.47], [-7.27, 8.6, 39.35], [-7.27, 8.6, 37.31], [-8.71, 7.16, 37.31], [-0.06, 7.19, 35.35], [-7.24, 8.52, 35.21], [-7.27, 8.58, 33.06], [-0.07, 7.17, 33.16], [-8.68, 7.23, 31.18], [-7.22, 8.61, 30.96], [-7.27, 2.84, 41.27], [-8.71, 4.29, 41.53], [-8.71, 1.4, 39.47], [-7.27, 2.84, 39.35], [-7.27, 2.84, 37.31], [-8.71, 1.4, 37.31], [-8.54, 1.39, 35.35], [-7.27, 2.94, 35.28], [-7.28, 2.83, 33.19], [-8.69, 1.39, 33.2], [-0.06, 1.32, 31.21], [-7.27, 2.88, 31.11]], "largest_force_eV_per_A": 0.109}, "notes_on_the_results": {"warnings": ["The Fermi level has reached r²SCAN's own conduction band, whose carriers hold it back, so the barriers are less sure. The edges are read just behind the relaxed atoms.", "A negative barrier's size isn't reliable, since the edges were corrected after the charge had settled, and the k-mesh misses the band's extremum. It means that there is little or no barrier, and that the other is about the gap."]}, "run_times": ["structure search with the learned potential PET-MAD and D3 (172 atoms): 328 s on 16 vCPUs (AMD EPYC).", "r²SCAN+rVV10 potentials and edges of a bulk crystal in our DFT code (2 atoms): 6 s on 16 vCPUs (Intel Xeon).", "HSE06 band edges of a bulk crystal in our DFT code (2 atoms): 11 s on 16 vCPUs (Intel Xeon).", "r²SCAN+rVV10 relaxation of a slab in our DFT code, 7 runs (64 to 172 atoms): 111 to 2,336 s each on 16 vCPUs (AMD EPYC, Intel Xeon).", "r²SCAN+rVV10 single point of a slab in our DFT code, 2 runs (172 atoms): 339 to 360 s each on 60 vCPUs (AMD EPYC).", "r²SCAN+rVV10 single point of a slab in our DFT code, 3 runs (64 to 108 atoms): 81 to 125 s each on 16 vCPUs (AMD EPYC)."]}